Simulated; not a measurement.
{"material": "Fm-3m ZrO₂(111) on P4₂/mnm MgF₂(100)", "family": "junctions of semiconductors and insulators", "design": {"substrate": "MgF2", "film": "ZrO2 Fm-3m", "fit": 1}, "method": "One abrupt interface between two stoichiometric slabs in vacuum, at 0 K, with the film strained to the substrate. Indices are on the axes of each space group's standard setting. Each crystal was relaxed beforehand in r²SCAN+rVV10 in VASP. The learned potential PET-MAD ranked its faces and endings, and with D3 chose the arrangement, and but for magnetic metals and some other magnets set the film's thinning and inner displacements and each slab's far face, which DFT holds as they are. r²SCAN+rVV10 in our DFT code (PAW, 480 eV, dipole correction) relaxed up to 6 Å on each side of the interface, and the same atoms of each slab alone, for up to three pairs of endings. The values are those of the pair with the highest work of separation less the cost of its two cuts, which is the potential's less what the bare slabs gain in DFT. Band edges are those of the unstrained bulk crystals in HSE06, plus any spin–orbit shift from r²SCAN in VASP, lined up by the atoms' potentials in each slab's middle, and followed to the interface along any field there.", "check_against_measurements": {"summary": "The valence offsets were compared with published measurements on 103 pairs, whatever face was measured, and the conduction offsets on 40, many of them derived from measured gaps. They were 0.91 and 0.93 eV off (root mean square). Half of the valence offsets were within 0.38 eV, but 19 missed by over 1 eV, and the worst by 3.9 eV. Sorted afterwards, those with a face that is said to be made neutral by a partly filled plane, or with a warning of a field, did no better than predicting no change, and those with a gap of over 6 eV were about 1.2 eV off. The work and the dipole are unchecked. About a fifth of the library was added after this comparison: most of its magnets, ordered alloys and semimetals, every crystal of over 24 atoms, and those with Pr, Nd or a noble gas.", "properties": {"valence offset": {"bar": "missed, with a mean error in a change of 0.92 eV, against a bar of 0.35 and 1.76 for predicting no change", "least_change_taken_as_resolved": "0.95 eV"}, "conduction offset": {"bar": "missed, with a mean error in a change of 0.70 eV, against a bar of 0.35 and 1.42 for predicting no change", "least_change_taken_as_resolved": "0.95 eV"}}}, "known_limit": "Our DFT code often warns that a k-mesh, which is shifted off Γ, lacks the crystal's symmetry. For 107 bulk crystals with that warning, the HSE06 gaps were within 0.1 eV of VASP's. Its effect on the slabs is untested.", "warnings": ["Nothing tests how far the two crystals would react in time, or whether this interface could be grown. Other faces, endings or oxygen contents can give very different values."], "caution": "Some of these results are doubtful; see the notes after them.", "substrate": {"formula": "MgF2", "space_group": "P4_2/mnm", "lattice_lengths_A": [4.586, 4.586, 3.027], "face": "(100)", "cells_in_the_ending": 1, "outer_planes_before_relaxing": "F, Mg at 0.9 Å, F at 1.8 Å, F at 2.3 Å", "on_the_relaxed_bare_face": "each element's outermost atom lies at a depth of 0.0 Å for F and 1.0 Å for Mg", "hse06_gap_eV": 9.63, "r2scan_rvv10_gap_without_spin_orbit_coupling_eV": 8.14, "spin_orbit_coupling_included": false, "bare_ionisation_energy_eV": 11.62, "bare_electron_affinity_eV": 1.98}, "film": {"formula": "ZrO2", "space_group": "Fm-3m", "lattice_lengths_A": [5.081, 5.081, 5.081], "face": "(111)", "cells_in_the_ending": 1, "outer_planes_before_relaxing": "O, Zr at 0.7 Å, O at 1.5 Å, O at 2.9 Å", "on_the_relaxed_bare_face": "each element's outermost atom lies at a depth of 0.0 Å for O and 0.8 Å for Zr", "note": "The lattice lengths are the unstrained crystal's, and the bare levels the strained film's.", "hse06_gap_eV": 5.0, "r2scan_rvv10_gap_without_spin_orbit_coupling_eV": 3.89, "spin_orbit_coupling_included": true, "bare_ionisation_energy_eV": 7.93, "bare_electron_affinity_eV": 2.93}, "fit": "5 cells of ZrO₂(111) on 4 of MgF₂(100), with [1-21] along [001], in 55.5 Å² and 201 atoms; the film is strained by +2.1% and −2.7% in the plane and +0.6% along its normal", "values": {"valence_offset_eV": 3.13, "conduction_offset_eV": -1.5, "work_of_separation_J_per_m2": 1.17, "shortest_distance_across_A": 1.98, "interface_dipole_eV": -0.56, "alignment": "straddling (type I), with the lower conduction edge in ZrO₂ and the higher valence edge in ZrO₂"}, "standard_errors": {}, "definitions": {"valence_offset_eV": "The film's valence edge less the substrate's.", "conduction_offset_eV": "The film's conduction edge less the substrate's.", "work_of_separation_J_per_m2": "The energy to part the interface into two relaxed slabs, with the film still strained.", "shortest_distance_across_A": "The shortest distance between an atom of the substrate and one of the film.", "interface_dipole_eV": "How far joining raises the film's levels against the substrate's, from where a common vacuum level puts them."}, "search": ["the learned potential PET-MAD, with D3's dispersion, relaxed 32 placings, and has a work of separation of 1.19 J/m² for this one", "MgF₂ ends, before relaxing and in one cell of its face, in F, Mg at 0.9 Å, F at 1.8 Å, F at 2.3 Å", "ZrO₂ ends, before relaxing and in one cell of its face, in O, Zr at 0.7 Å, O at 1.5 Å, O at 2.9 Å"], "other_endings": [], "bonding": "shortest distance across 1.98 Å (O–Mg, the film's atom first); contacts within 1.17 times their covalent radii and 0.7 Å of both atoms' shortest: O–Mg 7.2 per nm² at 1.98–2.17 Å, Zr–F 7.2 per nm² at 2.09–2.44 Å", "structure": {"cell_A": [[-6.053, 0.0, 0.0], [-3.027, -9.173, 0.0], [0.0, 0.0, 51.84]], "symbols": "F Mg F F Mg F F Mg F F Mg F F Mg F F Mg F F Mg F F Mg F F Mg F F Mg F F Mg F F Mg F F Mg F F Mg F F Mg F F Mg F F Mg F F Mg F F Mg F F Mg F F Mg F F Mg F F Mg F F Mg F F Mg F F Mg F F Mg F F Mg F F Mg F F Mg F F Mg F F Mg F O Zr O O Zr O O Zr O O Zr O O Zr O O Zr O O Zr O O Zr O O Zr O O Zr O O Zr O O Zr O O Zr O O Zr O O Zr O O Zr O O Zr O O Zr O O Zr O O Zr O O Zr O O Zr O O Zr O O Zr O O Zr O O Zr O O Zr O O Zr O O Zr O O Zr O O Zr O O Zr O O Zr O O Zr O O Zr O", "substrate_atoms": 96, "positions_from_the_learned_potential_A": [[-6.05, -2.95, 6.67], [-4.54, -2.35, 7.66], [-6.05, -1.28, 8.5], [-4.54, -3.63, 9.12], [-6.05, -4.58, 9.99], [-4.54, -0.93, 10.88], [-6.05, -3.21, 11.4], [-4.54, -2.29, 12.3], [-6.05, -1.39, 13.21], [-4.54, -3.68, 13.69], [-6.05, -4.59, 14.6], [-4.54, -0.9, 15.5], [-6.05, -3.2, 15.99], [-4.54, -2.29, 16.89], [-6.05, -1.39, 17.8], [-4.54, -3.68, 18.28], [-6.05, -4.59, 19.18], [-4.53, -0.94, 20.06], [-6.05, -3.24, 20.62], [-4.55, -2.3, 21.51], [-6.03, -1.28, 22.3], [-4.62, -3.63, 23.05], [-6.1, -4.71, 23.86], [-4.52, -0.89, 24.55], [-3.03, -2.95, 6.67], [-1.51, -2.35, 7.66], [-3.03, -1.28, 8.5], [-1.51, -3.63, 9.12], [-3.03, -4.58, 9.99], [-1.51, -0.93, 10.88], [-3.03, -3.21, 11.4], [-1.51, -2.29, 12.3], [-3.03, -1.39, 13.21], [-1.51, -3.68, 13.69], [-3.03, -4.59, 14.6], [-1.51, -0.9, 15.5], [-3.03, -3.2, 15.99], [-1.51, -2.29, 16.89], [-3.03, -1.39, 17.8], [-1.51, -3.68, 18.28], [-3.03, -4.59, 19.18], [-1.52, -0.94, 20.07], [-3.03, -3.25, 20.64], [-1.49, -2.3, 21.52], [-3.03, -1.37, 22.33], [-1.5, -3.66, 22.97], [-3.09, -4.55, 23.84], [-1.38, -1.16, 24.42], [-6.05, -7.53, 6.67], [-4.54, -6.94, 7.66], [-6.05, -5.86, 8.5], [-4.54, -8.22, 9.12], [-6.05, -9.17, 9.99], [-4.54, -5.51, 10.88], [-6.05, -7.8, 11.4], [-4.54, -6.88, 12.3], [-6.05, -5.97, 13.21], [-4.54, -8.27, 13.69], [-3.03, 0.0, 14.6], [-4.54, -5.49, 15.5], [-6.05, -7.78, 15.99], [-4.54, -6.88, 16.89], [-6.05, -5.97, 17.8], [-4.54, -8.27, 18.28], [-3.03, 0.0, 19.18], [-4.54, -5.51, 20.06], [-6.05, -7.8, 20.59], [-4.54, -6.86, 21.48], [-6.07, -5.92, 22.35], [-4.53, -8.2, 22.92], [-2.99, -0.02, 23.72], [-4.59, -5.86, 24.64], [-3.03, -7.53, 6.67], [-7.57, -6.94, 7.66], [-3.03, -5.86, 8.5], [-7.57, -8.22, 9.12], [-3.03, -9.17, 9.99], [-7.57, -5.51, 10.88], [-3.03, -7.8, 11.4], [-7.57, -6.88, 12.3], [-3.03, -5.97, 13.21], [-7.57, -8.27, 13.69], [0.0, 0.0, 14.6], [-7.57, -5.49, 15.5], [-3.03, -7.78, 15.99], [-7.57, -6.88, 16.89], [-3.03, -5.97, 17.8], [-7.57, -8.27, 18.28], [0.0, 0.0, 19.18], [-7.57, -5.51, 20.06], [-3.03, -7.8, 20.6], [-7.58, -6.84, 21.47], [-3.04, -5.89, 22.35], [-7.5, -8.14, 22.93], [-9.04, -9.06, 23.77], [-7.75, -5.59, 24.7], [-6.57, -3.18, 45.17], [-4.64, -3.19, 44.35], [-5.57, -5.02, 43.61], [-4.65, -3.18, 42.2], [-5.65, -5.01, 41.45], [-6.65, -3.18, 40.71], [-5.71, -5.01, 39.25], [-6.71, -3.18, 38.5], [-4.67, -3.18, 37.76], [-6.72, -3.18, 36.3], [-4.69, -3.18, 35.55], [-5.68, -5.01, 34.81], [-4.7, -3.18, 33.35], [-5.7, -5.01, 32.6], [-6.69, -3.18, 31.86], [-5.74, -5.02, 30.44], [-6.77, -3.14, 29.68], [-4.81, -3.34, 28.73], [-1.36, -3.04, 27.68], [-4.57, -3.12, 26.7], [-6.04, -4.02, 25.72], [-3.55, -5.01, 45.17], [-7.66, -5.02, 44.35], [-2.55, -6.85, 43.61], [-7.68, -5.02, 42.2], [-2.62, -6.85, 41.45], [-3.63, -5.02, 40.71], [-2.68, -6.85, 39.25], [-3.68, -5.01, 38.5], [-7.7, -5.01, 37.76], [-3.69, -5.01, 36.3], [-1.66, -5.01, 35.55], [-2.66, -6.85, 34.81], [-1.68, -5.01, 33.35], [-2.67, -6.85, 32.6], [-3.67, -5.01, 31.86], [-2.73, -6.86, 30.43], [-3.73, -5.06, 29.68], [-1.7, -5.11, 28.9], [-3.69, -5.22, 27.14], [-1.66, -4.81, 26.76], [-3.02, -7.92, 25.53], [-3.55, -8.68, 45.17], [-7.66, -8.69, 44.35], [-5.57, -1.35, 43.61], [-7.68, -8.68, 42.2], [-5.65, -1.35, 41.45], [-3.63, -8.68, 40.71], [-5.71, -1.35, 39.25], [-3.68, -8.68, 38.5], [-7.7, -8.68, 37.76], [-3.69, -8.68, 36.3], [-7.71, -8.68, 35.55], [-5.68, -1.34, 34.81], [-7.73, -8.68, 33.35], [-5.7, -1.34, 32.6], [-3.67, -8.68, 31.86], [-5.58, -1.35, 30.39], [-3.72, -8.69, 29.65], [-7.81, -8.54, 28.72], [-4.25, -8.79, 27.62], [-7.63, -8.76, 26.64], [-5.73, -1.39, 26.63], [-6.57, -6.85, 45.17], [-4.64, -6.86, 44.35], [-5.57, -8.68, 43.61], [-4.65, -6.85, 42.2], [-5.65, -8.68, 41.45], [-6.65, -6.85, 40.71], [-5.71, -8.68, 39.25], [-6.71, -6.85, 38.5], [-4.67, -6.85, 37.76], [-6.72, -6.85, 36.3], [-4.69, -6.85, 35.55], [-5.68, -8.68, 34.81], [-4.7, -6.85, 33.35], [-5.7, -8.68, 32.6], [-6.69, -6.85, 31.86], [-5.85, -8.61, 30.37], [-6.74, -6.81, 29.69], [-4.76, -6.78, 28.86], [-6.72, -6.68, 27.07], [-4.67, -7.06, 26.63], [-5.82, -8.62, 25.64], [-3.55, -1.34, 45.17], [-1.61, -1.35, 44.35], [-2.55, -3.18, 43.61], [-1.62, -1.35, 42.2], [-2.62, -3.18, 41.45], [-3.63, -1.35, 40.71], [-2.68, -3.18, 39.25], [-3.68, -1.34, 38.5], [-1.65, -1.34, 37.76], [-3.69, -1.35, 36.3], [-1.66, -1.34, 35.55], [-2.66, -3.18, 34.81], [-1.68, -1.35, 33.35], [-2.67, -3.18, 32.6], [-3.67, -1.34, 31.86], [-2.82, -3.25, 30.36], [-3.65, -1.32, 29.66], [-1.63, -1.33, 29.46], [-3.47, -1.33, 27.51], [-1.67, -1.35, 26.48], [-2.87, -3.26, 25.58]], "relaxed_positions_A": [[-6.05, -2.95, 6.67], [-4.54, -2.35, 7.66], [-6.05, -1.28, 8.5], [-4.54, -3.63, 9.12], [-6.05, -4.58, 9.99], [-4.54, -0.93, 10.88], [-6.05, -3.21, 11.4], [-4.54, -2.29, 12.3], [-6.05, -1.39, 13.21], [-4.54, -3.68, 13.69], [-6.05, -4.59, 14.6], [-4.54, -0.9, 15.5], [-6.05, -3.2, 15.99], [-4.54, -2.29, 16.89], [-6.05, -1.39, 17.8], [-4.54, -3.68, 18.28], [-6.05, -4.59, 19.18], [-4.53, -0.94, 20.07], [-6.05, -3.24, 20.63], [-4.55, -2.31, 21.51], [-6.02, -1.28, 22.31], [-4.62, -3.64, 23.05], [-6.1, -4.71, 23.87], [-4.52, -0.89, 24.58], [-3.03, -2.95, 6.67], [-1.51, -2.35, 7.66], [-3.03, -1.28, 8.5], [-1.51, -3.63, 9.12], [-3.03, -4.58, 9.99], [-1.51, -0.93, 10.88], [-3.03, -3.21, 11.4], [-1.51, -2.29, 12.3], [-3.03, -1.39, 13.21], [-1.51, -3.68, 13.69], [-3.03, -4.59, 14.6], [-1.51, -0.9, 15.5], [-3.03, -3.2, 15.99], [-1.51, -2.29, 16.89], [-3.03, -1.39, 17.8], [-1.51, -3.68, 18.28], [-3.03, -4.59, 19.18], [-1.52, -0.93, 20.08], [-3.03, -3.25, 20.64], [-1.49, -2.3, 21.52], [-3.03, -1.37, 22.34], [-1.51, -3.66, 22.98], [-3.09, -4.54, 23.84], [-1.38, -1.16, 24.42], [-6.05, -7.53, 6.67], [-4.54, -6.94, 7.66], [-6.05, -5.86, 8.5], [-4.54, -8.22, 9.12], [-6.05, -9.17, 9.99], [-4.54, -5.51, 10.88], [-6.05, -7.8, 11.4], [-4.54, -6.88, 12.3], [-6.05, -5.97, 13.21], [-4.54, -8.27, 13.69], [-3.03, 0.0, 14.6], [-4.54, -5.49, 15.5], [-6.05, -7.78, 15.99], [-4.54, -6.88, 16.89], [-6.05, -5.97, 17.8], [-4.54, -8.27, 18.28], [-3.03, 0.0, 19.18], [-4.54, -5.51, 20.07], [-6.06, -7.79, 20.6], [-4.54, -6.85, 21.48], [-6.07, -5.93, 22.36], [-4.53, -8.2, 22.92], [-2.99, -0.02, 23.72], [-4.59, -5.86, 24.66], [-3.03, -7.53, 6.67], [-7.57, -6.94, 7.66], [-3.03, -5.86, 8.5], [-7.57, -8.22, 9.12], [-3.03, -9.17, 9.99], [-7.57, -5.51, 10.88], [-3.03, -7.8, 11.4], [-7.57, -6.88, 12.3], [-3.03, -5.97, 13.21], [-7.57, -8.27, 13.69], [0.0, 0.0, 14.6], [-7.57, -5.49, 15.5], [-3.03, -7.78, 15.99], [-7.57, -6.88, 16.89], [-3.03, -5.97, 17.8], [-7.57, -8.27, 18.28], [0.0, 0.0, 19.18], [-7.57, -5.5, 20.07], [-3.03, -7.8, 20.61], [-7.58, -6.84, 21.47], [-3.04, -5.89, 22.36], [-7.51, -8.14, 22.93], [-9.04, -9.06, 23.77], [-7.75, -5.6, 24.71], [-6.57, -3.18, 45.18], [-4.63, -3.19, 44.37], [-5.57, -5.02, 43.62], [-4.64, -3.18, 42.21], [-5.64, -5.02, 41.46], [-6.65, -3.18, 40.73], [-5.7, -5.02, 39.26], [-6.7, -3.18, 38.52], [-4.67, -3.18, 37.78], [-6.71, -3.18, 36.31], [-4.68, -3.18, 35.57], [-5.68, -5.02, 34.83], [-4.69, -3.18, 33.36], [-5.69, -5.02, 32.62], [-6.68, -3.18, 31.88], [-5.74, -5.02, 30.45], [-6.77, -3.15, 29.69], [-4.81, -3.33, 28.74], [-1.37, -3.05, 27.69], [-4.57, -3.11, 26.7], [-6.04, -4.01, 25.73], [-3.54, -5.02, 45.18], [-7.66, -5.03, 44.37], [-2.54, -6.85, 43.62], [-7.67, -5.02, 42.21], [-2.61, -6.85, 41.46], [-3.62, -5.02, 40.73], [-2.68, -6.85, 39.26], [-3.67, -5.02, 38.52], [-7.69, -5.02, 37.78], [-3.69, -5.02, 36.31], [-1.65, -5.02, 35.57], [-2.65, -6.85, 34.83], [-1.67, -5.02, 33.36], [-2.66, -6.85, 32.62], [-3.66, -5.02, 31.88], [-2.73, -6.86, 30.44], [-3.73, -5.07, 29.69], [-1.69, -5.11, 28.92], [-3.69, -5.21, 27.16], [-1.66, -4.82, 26.77], [-3.02, -7.94, 25.55], [-3.54, -8.69, 45.18], [-7.66, -8.7, 44.37], [-5.57, -1.35, 43.62], [-7.67, -8.69, 42.21], [-5.64, -1.35, 41.46], [-3.62, -8.69, 40.73], [-5.7, -1.35, 39.26], [-3.67, -8.69, 38.52], [-7.69, -8.69, 37.78], [-3.69, -8.69, 36.31], [-7.71, -8.69, 35.57], [-5.68, -1.35, 34.83], [-7.72, -8.69, 33.36], [-5.69, -1.35, 32.62], [-3.66, -8.69, 31.88], [-5.58, -1.35, 30.4], [-3.73, -8.69, 29.66], [-7.82, -8.55, 28.72], [-4.28, -8.8, 27.64], [-7.62, -8.76, 26.64], [-5.74, -1.38, 26.67], [-6.57, -6.85, 45.18], [-4.63, -6.86, 44.37], [-5.57, -8.69, 43.62], [-4.64, -6.85, 42.21], [-5.64, -8.69, 41.46], [-6.65, -6.85, 40.73], [-5.7, -8.69, 39.26], [-6.7, -6.85, 38.52], [-4.67, -6.85, 37.78], [-6.71, -6.85, 36.31], [-4.68, -6.85, 35.57], [-5.68, -8.69, 34.83], [-4.69, -6.85, 33.36], [-5.69, -8.69, 32.62], [-6.68, -6.85, 31.88], [-5.85, -8.62, 30.39], [-6.74, -6.82, 29.7], [-4.75, -6.78, 28.88], [-6.72, -6.68, 27.09], [-4.67, -7.06, 26.63], [-5.81, -8.61, 25.64], [-3.54, -1.35, 45.18], [-1.6, -1.36, 44.37], [-2.54, -3.18, 43.62], [-1.62, -1.35, 42.21], [-2.61, -3.18, 41.46], [-3.62, -1.35, 40.73], [-2.68, -3.18, 39.26], [-3.67, -1.35, 38.52], [-1.64, -1.35, 37.78], [-3.69, -1.35, 36.31], [-1.65, -1.35, 35.57], [-2.65, -3.18, 34.83], [-1.67, -1.35, 33.36], [-2.66, -3.18, 32.62], [-3.66, -1.35, 31.88], [-2.82, -3.25, 30.38], [-3.65, -1.33, 29.67], [-1.63, -1.33, 29.46], [-3.45, -1.33, 27.51], [-1.66, -1.36, 26.48], [-2.87, -3.26, 25.58]], "largest_force_eV_per_A": 0.07}, "notes_on_the_results": {"warnings": ["The joined cell has rearranged, moving an atom of O in ZrO₂ by 1.2 Å, and another search could end elsewhere."]}, "run_times": ["structure search with the learned potential PET-MAD and D3 (201 atoms): 611 s on 16 vCPUs (AMD EPYC).", "r²SCAN+rVV10 potentials and edges of a bulk crystal in our DFT code, 2 runs (3 to 6 atoms): 3 s each on 16 vCPUs (AMD EPYC).", "HSE06 band edges of a bulk crystal in our DFT code, 2 runs (3 to 6 atoms): 5 to 7 s each on 16 vCPUs (Intel Xeon).", "r²SCAN+rVV10 relaxation of a slab in our DFT code, 3 runs (96 to 201 atoms): 67 to 251 s each on 16 vCPUs (AMD EPYC).", "r²SCAN+rVV10 single point of a slab in our DFT code, 3 runs (96 to 201 atoms): 27 to 147 s each on 16 vCPUs (AMD EPYC)."]}